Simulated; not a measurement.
{"material": "I4mm BaSrTi₂O₆(110) [perovskite (100)] on Cmc2₁ Rb₂Se₃(010)", "family": "junctions of semiconductors and insulators", "design": {"substrate": "Rb2Se3", "film": "BaSrTi2O6", "fit": 1}, "method": "One abrupt interface between two stoichiometric slabs in vacuum, at 0 K, with the film strained to the substrate. The bulk runs that line the slabs up are on that build too, but HSE06's edges are from an earlier one, and keep the places that they have there against the middle of r²SCAN+rVV10's gap. Indices are on the axes of each space group's standard setting. Each crystal was relaxed beforehand in r²SCAN+rVV10 in VASP. The learned potential PET-MAD ranked its faces and endings, and with D3 chose the arrangement, and but for magnetic metals and some other magnets set the film's thinning and inner displacements and each slab's far face, which DFT at first holds as they are. On earlier builds of our DFT code (PAW, 480 eV, dipole correction), r²SCAN+rVV10 first relaxed up to 6 Å on each side of the interface, and the same atoms of each slab alone, for up to three pairs of endings. The reported pair is the one that then had the highest work of separation less the cost of its two cuts, which is the potential's less what the bare slabs gain in DFT. Our DFT code's own optimiser moved every atom of the film, in the joined cell and alone, and the substrate's outer layers in the joined cell. The bare substrate stayed as it was. Band edges are those of the unstrained bulk crystals in HSE06, plus any spin–orbit shift, lined up by the atoms' potentials in each slab's middle, and followed to the interface along any field there. The spin–orbit shifts of Rb₂Se₃ and BaSrTi₂O₆ are from r²SCAN in VASP.", "check_against_measurements": {"summary": "The valence offsets were compared with published measurements on 103 pairs, whatever face was measured, and the conduction offsets on 40, many of them derived from measured gaps. They were 0.91 and 0.93 eV off (root mean square). Half of the valence offsets were within 0.38 eV, but 19 missed by over 1 eV, and the worst by 3.9 eV. Sorted afterwards, those with a face that is said to be made neutral by a partly filled plane, or with a warning of a field, did no better than predicting no change, and those with a gap of over 6 eV were about 1.2 eV off. The work and the dipole are unchecked. About a fifth of the library was added after this comparison: most of its magnets, ordered alloys and semimetals, every crystal of over 24 atoms, and those with Pr, Nd or a noble gas.", "properties": {"valence offset": {"bar": "missed, with a mean error in a change of 0.92 eV, against a bar of 0.35 and 1.76 for predicting no change", "least_change_taken_as_resolved": "0.95 eV"}, "conduction offset": {"bar": "missed, with a mean error in a change of 0.70 eV, against a bar of 0.35 and 1.42 for predicting no change", "least_change_taken_as_resolved": "0.95 eV"}}}, "known_limit": "Our DFT code often warns that a k-mesh, which is shifted off Γ, lacks the crystal's symmetry. For 107 bulk crystals with that warning, the HSE06 gaps were within 0.1 eV of VASP's. Its effect on the slabs is untested.", "warnings": ["BaSrTi₂O₆ is a small ordered cell, which stands for a crystal whose mixed atoms are usually disordered. Its gap and band edges may differ from a random one's by a few tenths of an eV.", "Nothing tests how far the two crystals would react in time, or whether this interface could be grown. Other faces, endings or oxygen contents can give very different values."], "caution": "Some of these results are doubtful; see the notes after them.", "substrate": {"formula": "Rb2Se3", "space_group": "Cmc2_1", "lattice_lengths_A": [7.808, 10.818, 7.88], "face": "(010)", "cells_in_the_ending": 1, "outer_planes_before_relaxing": "Rb₂, Se₂ at 0.9 Å, Se at 1.5 Å, Se at 2.3 Å", "on_the_relaxed_bare_face": "each element's outermost atom lies at a depth of 0.0 Å for Rb and 0.7 Å for Se", "hse06_gap_eV": 1.54, "r2scan_rvv10_gap_without_spin_orbit_coupling_eV": 0.95, "spin_orbit_coupling_included": true, "bare_ionisation_energy_eV": 3.6, "bare_electron_affinity_eV": 2.06}, "film": {"formula": "BaSrTi2O6", "space_group": "I4mm", "lattice_lengths_A": [5.577, 5.577, 7.928], "face": "(110)", "cells_in_the_ending": 1, "outer_planes_before_relaxing": "Ti₂O₄, BaSrO₂ at 2.0 Å", "on_the_relaxed_bare_face": "each element's outermost atom lies at a depth of 0.0 Å for O, 0.1 Å for Ti, 1.8 Å for Sr and 1.9 Å for Ba", "note": "The lattice lengths are the unstrained crystal's, and the bare levels the strained film's.", "hse06_gap_eV": 3.31, "r2scan_rvv10_gap_without_spin_orbit_coupling_eV": 2.23, "spin_orbit_coupling_included": true, "bare_ionisation_energy_eV": 7.26, "bare_electron_affinity_eV": 3.96}, "fit": "2 cells of BaSrTi₂O₆(110) on 1 of Rb₂Se₃(010), with [1-10] along [100], in 61.5 Å² and 150 atoms; the film is strained by −0.6% and −1.0% in the plane, and started at +1.7% along its normal", "values": {"valence_offset_eV": -1.71, "conduction_offset_eV": 0.05, "work_of_separation_J_per_m2": 0.79, "shortest_distance_across_A": 2.72, "interface_dipole_eV": 1.96, "alignment": "between types I and II, as the two conduction edges are nearly level"}, "standard_errors": {}, "definitions": {"valence_offset_eV": "The film's valence edge less the substrate's.", "conduction_offset_eV": "The film's conduction edge less the substrate's.", "work_of_separation_J_per_m2": "The energy to part the interface into two relaxed slabs, with the film still strained.", "shortest_distance_across_A": "The shortest distance between an atom of the substrate and one of the film.", "interface_dipole_eV": "How far joining raises the film's levels against the substrate's, from where a common vacuum level puts them."}, "search": ["the learned potential PET-MAD, with D3's dispersion, relaxed 32 placings of 2 pairs of endings, and has a work of separation of 0.83 J/m² for this one", "Rb₂Se₃ ends, before relaxing and in one cell of its face, in Rb₂, Se₂ at 0.9 Å, Se at 1.5 Å, Se at 2.3 Å", "BaSrTi₂O₆ ends, before relaxing and in one cell of its face, in Ti₂O₄, BaSrO₂ at 2.0 Å", "BaSrTi₂O₆'s indices are on its ordered cell's axes, and its (110) is the (100) face of its parent perovskite"], "other_endings": ["ranked 0.19 J/m² behind, while the films were nearly rigid, was the pair with BaSrTi₂O₆ ending in BaSrO₂, Ti₂O₄ at 2.0 Å", "only the first pair of endings had its film freed, so the others' values aren't given"], "bonding": "shortest distance across 2.72 Å (O–Rb, the film's atom first); contacts within 1.17 times their covalent radii and 0.7 Å of both atoms' shortest: O–Rb 11.4 per nm² at 2.72–3.34 Å, Ti–Se 3.3 per nm² at 2.76–2.77 Å", "structure": {"cell_A": [[7.808, 0.0, 0.0], [0.0, 7.88, 0.0], [0.0, 0.0, 60.48]], "symbols": "Rb Rb Se Se Se Se Se Se Rb Rb Rb Rb Se Se Se Se Se Se Rb Rb Rb Rb Se Se Se Se Se Se Rb Rb Rb Rb Se Se Se Se Se Se Rb Rb Rb Rb Se Se Se Se Se Se Rb Rb Ba Sr O O O Ti Ti O O O Ba Sr O O O Ti Ti O O O Ba Sr O O O Ti Ti O O O Ba Sr O O O Ti Ti O O O Ba Sr O O O Ti Ti O O O Ba Sr O O O Ti Ti O O O Ba Sr O O O Ti Ti O O O Ba Sr O O O Ti Ti O O O Ba Sr O O O Ti Ti O O O Ba Sr O O O Ti Ti O O O", "substrate_atoms": 50, "positions_from_the_learned_potential_A": [[3.9, 7.72, 7.68], [7.8, 2.42, 7.76], [5.92, 5.15, 8.41], [1.89, 5.15, 8.41], [0.0, 6.53, 8.88], [3.9, 2.62, 9.75], [5.79, 1.23, 10.26], [2.01, 1.23, 10.25], [3.9, 6.13, 11.04], [7.8, 3.98, 11.24], [0.0, 0.0, 12.91], [3.9, 2.22, 13.13], [2.03, 5.16, 13.84], [5.77, 5.16, 13.84], [3.9, 6.56, 14.37], [0.0, 2.62, 15.19], [1.87, 1.22, 15.71], [5.94, 1.22, 15.71], [0.0, 6.16, 16.42], [3.9, 3.94, 16.64], [3.9, 0.0, 18.32], [0.0, 2.22, 18.54], [5.94, 5.16, 19.25], [1.87, 5.16, 19.25], [0.0, 6.56, 19.78], [3.9, 2.62, 20.59], [5.77, 1.22, 21.12], [2.03, 1.22, 21.12], [3.9, 6.16, 21.83], [0.0, 3.94, 22.05], [0.0, 0.0, 23.73], [3.9, 2.22, 23.95], [2.03, 5.16, 24.66], [5.77, 5.16, 24.66], [3.9, 6.56, 25.19], [0.0, 2.62, 26.0], [1.87, 1.22, 26.53], [5.94, 1.22, 26.53], [0.0, 6.16, 27.24], [3.9, 3.94, 27.46], [3.89, 0.04, 29.12], [7.81, 2.16, 29.36], [5.9, 5.17, 30.03], [1.9, 5.15, 30.02], [0.0, 6.49, 30.6], [3.92, 2.58, 31.62], [5.81, 1.19, 32.12], [2.02, 1.22, 32.12], [3.89, 6.42, 32.55], [7.79, 3.76, 32.62], [0.0, 7.14, 52.8], [7.8, 3.19, 52.53], [5.87, 5.18, 52.79], [1.98, 5.2, 52.79], [0.01, 1.25, 50.85], [1.94, 1.22, 50.86], [5.85, 1.22, 50.85], [1.95, 7.16, 50.86], [5.88, 7.16, 50.86], [0.02, 5.18, 50.86], [0.0, 3.2, 48.82], [7.8, 7.13, 48.82], [1.96, 5.19, 48.86], [5.88, 5.19, 48.86], [0.02, 5.19, 46.92], [5.84, 1.21, 46.8], [1.93, 1.21, 46.8], [5.89, 7.16, 46.92], [1.98, 7.16, 46.9], [0.02, 1.23, 46.92], [7.81, 7.14, 44.85], [7.79, 3.21, 44.83], [5.86, 5.18, 44.93], [1.96, 5.17, 44.93], [0.02, 1.25, 42.91], [1.94, 1.21, 42.79], [5.84, 1.21, 42.79], [1.99, 7.16, 42.91], [5.88, 7.16, 42.89], [0.02, 5.17, 42.91], [7.81, 3.2, 40.84], [7.79, 7.15, 40.82], [1.96, 5.18, 40.92], [5.87, 5.17, 40.92], [0.02, 5.18, 38.93], [5.84, 1.27, 38.83], [1.94, 1.24, 38.82], [5.88, 7.12, 38.92], [1.96, 7.13, 38.9], [0.02, 1.22, 38.91], [7.8, 7.21, 36.84], [7.78, 3.16, 36.8], [5.87, 5.15, 36.97], [1.97, 5.16, 36.97], [0.06, 1.21, 34.88], [1.87, 1.34, 34.81], [5.76, 1.33, 34.82], [2.03, 7.05, 34.93], [5.82, 7.05, 34.93], [0.02, 5.12, 34.99], [3.91, 3.2, 52.8], [3.9, 7.13, 52.53], [1.96, 1.24, 52.79], [5.88, 1.26, 52.79], [3.92, 5.19, 50.85], [5.85, 5.16, 50.86], [1.94, 5.16, 50.85], [5.86, 3.22, 50.86], [1.97, 3.22, 50.86], [3.92, 1.24, 50.86], [3.91, 7.14, 48.82], [3.9, 3.19, 48.82], [5.86, 1.25, 48.86], [1.98, 1.25, 48.86], [3.92, 1.25, 46.92], [1.94, 5.15, 46.8], [5.84, 5.15, 46.8], [1.99, 3.22, 46.92], [5.88, 3.22, 46.9], [3.92, 5.17, 46.92], [3.9, 3.2, 44.85], [3.89, 7.15, 44.83], [1.96, 1.24, 44.93], [5.87, 1.23, 44.93], [3.92, 5.19, 42.91], [5.84, 5.15, 42.79], [1.93, 5.15, 42.79], [5.89, 3.22, 42.91], [1.98, 3.22, 42.89], [3.92, 1.23, 42.91], [3.9, 7.14, 40.84], [3.89, 3.21, 40.82], [5.86, 1.24, 40.92], [1.96, 1.23, 40.92], [3.92, 1.22, 38.9], [1.92, 5.18, 38.93], [5.83, 5.21, 38.93], [1.98, 3.2, 38.92], [5.86, 3.19, 38.91], [3.93, 5.15, 38.94], [3.89, 3.18, 36.86], [3.88, 7.24, 36.79], [1.96, 1.23, 36.92], [5.88, 1.23, 36.92], [3.93, 5.12, 34.97], [5.82, 5.24, 35.14], [1.93, 5.24, 35.15], [5.93, 3.16, 34.92], [1.92, 3.18, 34.91], [3.95, 1.19, 34.94]], "relaxed_positions_A": [[3.9, 7.72, 7.68], [7.8, 2.42, 7.76], [5.92, 5.15, 8.41], [1.89, 5.15, 8.41], [0.0, 6.53, 8.88], [3.9, 2.62, 9.75], [5.79, 1.23, 10.26], [2.01, 1.23, 10.25], [3.9, 6.13, 11.04], [7.8, 3.98, 11.24], [0.0, 0.0, 12.91], [3.9, 2.22, 13.13], [2.03, 5.16, 13.84], [5.77, 5.16, 13.84], [3.9, 6.56, 14.37], [0.0, 2.62, 15.19], [1.87, 1.22, 15.71], [5.94, 1.22, 15.71], [0.0, 6.16, 16.42], [3.9, 3.94, 16.64], [3.9, 0.0, 18.32], [0.0, 2.22, 18.54], [5.94, 5.16, 19.25], [1.87, 5.16, 19.25], [0.0, 6.56, 19.78], [3.9, 2.62, 20.59], [5.77, 1.22, 21.12], [2.03, 1.22, 21.12], [3.9, 6.16, 21.83], [0.0, 3.94, 22.05], [0.0, 0.0, 23.73], [3.9, 2.22, 23.95], [2.03, 5.16, 24.66], [5.77, 5.16, 24.66], [3.9, 6.56, 25.19], [0.0, 2.62, 26.0], [1.87, 1.22, 26.53], [5.94, 1.22, 26.53], [0.0, 6.16, 27.24], [3.9, 3.94, 27.46], [3.9, 0.06, 29.15], [7.8, 2.19, 29.37], [5.91, 5.18, 30.01], [1.88, 5.18, 30.01], [-0.01, 6.52, 30.59], [3.9, 2.62, 31.57], [5.78, 1.23, 32.07], [2.02, 1.25, 32.07], [3.88, 6.49, 32.55], [7.78, 3.76, 32.63], [-0.03, 7.21, 52.72], [7.78, 3.24, 52.44], [5.82, 5.24, 52.71], [1.94, 5.24, 52.7], [-0.02, 1.3, 50.76], [1.92, 1.28, 50.78], [5.82, 1.28, 50.78], [1.91, 7.21, 50.76], [5.84, 7.21, 50.77], [-0.03, 5.23, 50.77], [-0.03, 3.25, 48.73], [7.77, 7.2, 48.73], [1.92, 5.24, 48.75], [5.84, 5.24, 48.75], [-0.02, 5.24, 46.77], [5.82, 1.27, 46.77], [1.92, 1.27, 46.77], [5.83, 7.21, 46.78], [1.93, 7.21, 46.78], [-0.02, 1.3, 46.79], [7.78, 7.2, 44.8], [7.77, 3.24, 44.79], [5.83, 5.24, 44.79], [1.94, 5.24, 44.79], [-0.02, 1.3, 42.82], [1.91, 1.27, 42.79], [5.82, 1.29, 42.79], [1.93, 7.22, 42.82], [5.84, 7.21, 42.82], [-0.02, 5.24, 42.82], [7.78, 3.26, 40.83], [7.77, 7.23, 40.83], [1.93, 5.23, 40.84], [5.84, 5.23, 40.84], [-0.02, 5.21, 38.86], [5.82, 1.33, 38.81], [1.91, 1.33, 38.82], [5.85, 7.18, 38.86], [1.92, 7.18, 38.86], [-0.02, 1.28, 38.86], [7.78, 7.25, 36.81], [7.76, 3.24, 36.79], [5.83, 5.21, 36.91], [1.93, 5.22, 36.91], [0.02, 1.25, 34.83], [1.84, 1.39, 34.83], [5.74, 1.38, 34.83], [2.0, 7.11, 34.89], [5.78, 7.1, 34.89], [-0.02, 5.18, 34.95], [3.88, 3.25, 52.72], [3.87, 7.21, 52.44], [1.92, 1.3, 52.7], [5.84, 1.31, 52.7], [3.88, 5.24, 50.76], [5.83, 5.22, 50.81], [1.93, 5.23, 50.81], [5.82, 3.27, 50.76], [1.94, 3.27, 50.77], [3.88, 1.29, 50.77], [3.87, 7.2, 48.73], [3.87, 3.24, 48.73], [5.83, 1.3, 48.77], [1.94, 1.3, 48.76], [3.88, 1.31, 46.79], [1.91, 5.21, 46.81], [5.81, 5.21, 46.81], [1.93, 3.28, 46.78], [5.84, 3.28, 46.78], [3.89, 5.24, 46.78], [3.87, 3.25, 44.8], [3.87, 7.2, 44.79], [1.93, 1.3, 44.81], [5.84, 1.3, 44.81], [3.89, 5.24, 42.81], [5.81, 5.23, 42.86], [1.91, 5.21, 42.86], [5.84, 3.27, 42.82], [1.93, 3.28, 42.82], [3.89, 1.3, 42.83], [3.87, 7.22, 40.83], [3.87, 3.26, 40.82], [5.83, 1.29, 40.85], [1.94, 1.29, 40.85], [3.89, 1.27, 38.84], [1.91, 5.28, 38.94], [5.81, 5.28, 38.94], [1.94, 3.24, 38.86], [5.83, 3.24, 38.86], [3.89, 5.21, 38.88], [3.87, 3.24, 36.83], [3.87, 7.29, 36.78], [1.93, 1.28, 36.86], [5.86, 1.28, 36.86], [3.89, 5.15, 34.92], [5.82, 5.29, 35.11], [1.93, 5.29, 35.11], [5.9, 3.22, 34.88], [1.88, 3.23, 34.87], [3.92, 1.25, 34.91]], "largest_force_eV_per_A": 0.033}, "notes_on_the_results": {"warnings": ["The film is thin, and has vacuum above it, so one under an electrode could keep more polarisation. Where the cell is wide enough, it may have lost its field by splitting into columns that are polarised in opposite directions, in a pattern that depends on the cell and can differ between the joined cell and the film alone. The comparison with measurements had nearly rigid films, and doesn't test a freed one.", "The pairs of endings were ranked with nearly rigid films, and another could come first if its film were freed too. The standard errors don't allow for that, or for a tie."]}, "run_times": ["structure search with the learned potential PET-MAD and D3 (150 atoms): 297 s on 16 vCPUs (Intel Xeon).", "r²SCAN+rVV10 potentials and edges of a bulk crystal in our DFT code, 2 runs (10 atoms): 10 s each on 16 vCPUs (AMD EPYC).", "HSE06 band edges of a bulk crystal in our DFT code, 2 runs (10 atoms): 11 to 28 s each on 16 vCPUs (AMD EPYC).", "r²SCAN+rVV10 relaxation of a slab in our DFT code, 4 runs (50 to 150 atoms): 63 to 735 s each on 16 vCPUs (AMD EPYC, Intel Xeon).", "r²SCAN+rVV10 single point of a slab in our DFT code, 5 runs (50 to 150 atoms): 48 to 755 s each on 16 vCPUs (AMD EPYC, Intel Xeon).", "r²SCAN+rVV10 relaxation of a slab in our DFT code (100 atoms): 564 s on 16 vCPUs (Intel Xeon).", "r²SCAN+rVV10 single point of a slab in our DFT code, 2 runs (150 atoms): 155 to 546 s each on 32 vCPUs (AMD EPYC, Intel Xeon).", "r²SCAN+rVV10 single point of a slab in our DFT code (50 atoms): 296 s on 8 vCPUs (Intel Xeon).", "r²SCAN+rVV10 single point of a slab in our DFT code, 2 runs (100 atoms): 82 to 275 s each on 16 vCPUs (Intel Xeon).", "potentials and band edges of a bulk crystal in our DFT code, in r²SCAN+rVV10, 2 runs (10 atoms): 9 to 10 s each on 16 vCPUs (AMD EPYC, Intel Xeon).", "r²SCAN+rVV10 relaxation of a slab in our DFT code, by its own optimiser (150 atoms): 425 s on 32 vCPUs (Intel Xeon).", "r²SCAN+rVV10 relaxation of a slab in our DFT code, by its own optimiser (100 atoms): 125 s on 16 vCPUs (AMD EPYC).", "HSE06 band edges of Rb₂Se₃, at listed points and over the zone, in our DFT code (10 atoms): 23 s on 16 vCPUs (Intel Xeon).", "HSE06 band edges of BaSrTi₂O₆, at listed points and over the zone, in our DFT code (10 atoms): 16 s on 16 vCPUs (AMD EPYC)."]}